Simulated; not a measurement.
{"formula": "GeSbTe", "space_group": "Pnna", "property": "orbital make-up of the electronic states", "method": {"name": "r²SCAN+rVV10, with Löwdin's projections of the states", "program": "our DFT code", "known_error": "In our tests on 61 crystals, our DFT code and VASP agreed within 0.05 eV on a centre and 1 point on a share nine times in ten, but another choice of orbitals often changes a share by 10 to 60% of itself, and typically moves a centre by 0.1 eV, or by 0.3 for an early metal's d and 0.7 for a metal's p."}, "notes": ["Our DFT code projects the states on free atoms' orbitals, made orthogonal by Löwdin's method, and our own script averages over energy, so counts and shares are approximate.", "A shell's centre is the mean energy of the middle 80% of its filled states, over all its element's atoms, and its marks are the means around their 10% and 90% points. Its count includes its share of the bonds, so a formally empty shell has one too.", "Energies are from the valence-band top, and states are counted down to −17 eV. A shell may have gaps between its marks, so its centre is a mean and needn't be a level. Weight in a distant band can pull a mark far out, and the centre too.", "The shares of the highest filled and the lowest empty state are means over any states that are degenerate with them. Those within 0.3 eV can differ, since a flatter band nearby can outweigh that state.", "The rest of the states lies in shells that aren't named, such as most elements' outer s, or in no orbital, as between the atoms.", "These states are calculated without spin–orbit coupling, which would split Sb 5p and Te 5p.", "The remaining notes are on the crystal's structure and ground state.", "Without spin–orbit coupling, a narrow gap in r²SCAN+rVV10 of a compound of Sb, Te, Hg or Tl can be too wide as well as too narrow."], "structure": {"cell": {"a": 5.562, "b": 11.08, "c": 12.623}, "sites": [["Ge", "4c", 0.25, 0, 0.2396], ["Ge", "4d", 0.708, 0.25, 0.25], ["Sb", "8e", 0.0694, 0.5924, 0.8757], ["Te", "8e", 0.0684, 0.653, 0.3924]], "relaxed_in": "r²SCAN+rVV10", "starting_structure": "a guess, made by putting other elements into a known structure and scaling its cell"}, "values": {"filled_shells": {"Ge 4s": {"electrons_per_atom": 1.4, "centre_eV": -8.95, "lower_mark_eV": -12.4, "upper_mark_eV": -5.2}, "Ge 4p": {"electrons_per_atom": 2.6, "centre_eV": null, "lower_mark_eV": null, "upper_mark_eV": -1.4}, "Sb 5s": {"electrons_per_atom": 1.7, "centre_eV": -8.71, "lower_mark_eV": -11.0, "upper_mark_eV": -3.4}, "Sb 5p": {"electrons_per_atom": 3.1, "centre_eV": -2.57, "lower_mark_eV": -7.0, "upper_mark_eV": -0.6}, "Te 5s": {"electrons_per_atom": 1.8, "centre_eV": -10.77, "lower_mark_eV": -12.5, "upper_mark_eV": -5.6}, "Te 5p": {"electrons_per_atom": 4.2, "centre_eV": -2.26, "lower_mark_eV": -5.6, "upper_mark_eV": -0.5}}, "shares_within_0.3_eV_of_the_valence_band_top_percent": {"Te 5p": 61, "Sb 5p": 30, "Ge 4p": 3, "Sb 5s": 3, "Ge 4s": 1, "the rest": 1}, "shares_within_0.3_eV_of_the_conduction_band_bottom_percent": {"Sb 5p": 33, "Te 5p": 25, "Ge 4s": 23, "Ge 4p": 10, "Sb 5s": 2, "Te 5s": 1, "the rest": 6}, "shares_of_the_highest_filled_state_percent": {"Te 5p": 60, "Sb 5p": 35, "Sb 5s": 2, "Ge 4p": 1, "the rest": 2}, "shares_of_the_lowest_empty_state_percent": {"Sb 5p": 30, "Te 5p": 28, "Ge 4s": 22, "Ge 4p": 14, "Te 5s": 1, "the rest": 6}}, "ground_state": {"method": "r²SCAN+rVV10", "program": "our DFT code", "energy_above_hull_meV_per_atom": 63, "magnetic_order": "none"}, "notes_on_the_results": {"notes": ["Part of Ge 4p lies far down, among the s bands, which pull its lower mark down to −10.5 eV, and can pull its centre too, which comes out at −3.96 eV, so neither is given as a value."]}, "run_times": {"this_property": ["Our DFT code, r²SCAN+rVV10 single point with density of states (24 atoms, 54 k-points, 250-point k-mesh for the density of states): 2.0 min on 16 vCPUs (AMD EPYC)."]}}